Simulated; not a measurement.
{"formula": "In4P6N12S", "space_group": "Cm", "property": "orbital make-up of the electronic states", "method": {"name": "r²SCAN, with Löwdin's projections of the states", "program": "our DFT code", "known_error": "In our tests on 61 crystals, our DFT code and VASP agreed within 0.05 eV on a centre and 1 point on a share nine times in ten, but another choice of orbitals often changes a share by 10 to 60% of itself, and typically moves a centre by 0.1 eV, or by 0.3 for an early metal's d and 0.7 for a metal's p."}, "notes": ["Our DFT code projects the states on free atoms' orbitals, made orthogonal by Löwdin's method, and our own script averages over energy, so counts and shares are approximate.", "A shell's centre is the mean energy of the middle 80% of its filled states, over all its element's atoms, and its marks are the means around their 10% and 90% points. Its count includes its share of the bonds, so a formally empty shell has one too.", "Energies are from the valence-band top, and states are counted down to −12 eV, or −17 for In 5s. A shell may have gaps between its marks, so its centre is a mean and needn't be a level. Weight in a distant band can pull a mark far out, and the centre too.", "The shares of the highest filled and the lowest empty state are means over any states that are degenerate with them. Those within 0.3 eV can differ, since a flatter band nearby can outweigh that state.", "The rest of the states lies in shells that aren't named, such as most elements' outer s, or in no orbital, as between the atoms.", "These states are calculated without spin–orbit coupling, which would split In 5p."], "caution": "Some of these results are doubtful; see the notes after them.", "structure": {"cell": {"a": 8.761, "b": 11.807, "c": 7.432, "beta": 126.12}, "sites": [["In", "2a", 0, 0, 0], ["In", "2a", 0.2302, 0, 0.534], ["In", "4b", 0.2799, 0.3238, 0.2581], ["P", "4b", 0.0848, 0.3749, 0.4992], ["P", "4b", 0.3357, 0.1283, -0.0034], ["P", "4b", 0.4539, 0.2558, 0.7496], ["N", "2a", 0.2679, 0, 0.9666], ["N", "2a", 0.5191, 0, 0.5138], ["N", "4b", 0.0229, 0.337, 0.249], ["N", "4b", 0.1683, 0.211, 0.9675], ["N", "4b", 0.3134, 0.3643, 0.6621], ["N", "4b", 0.379, 0.1533, 0.8181], ["N", "4b", 0.4609, 0.2173, 0.5388], ["S", "2a", 0.7154, 0, 0.0677]], "relaxed_in": "r²SCAN", "starting_structure": "a guess, made by putting other elements into another crystal's structure, and relaxing or resizing it with learned potentials"}, "values": {"filled_shells": {"In 5s": {"electrons_per_atom": 1.2, "centre_eV": -4.49, "lower_mark_eV": -9.1, "upper_mark_eV": -0.2}, "In 5p": {"electrons_per_atom": 0.9, "centre_eV": -4.89, "lower_mark_eV": -7.4, "upper_mark_eV": -2.1}, "P 3p": {"electrons_per_atom": 1.2, "centre_eV": -8.77, "lower_mark_eV": -10.6, "upper_mark_eV": -4.7}, "N 2p": {"electrons_per_atom": 4.1, "centre_eV": -5.55, "lower_mark_eV": -9.7, "upper_mark_eV": -2.9}, "S 3p": {"electrons_per_atom": 4.6, "centre_eV": -3.76, "lower_mark_eV": -6.4, "upper_mark_eV": -1.3}}, "shares_within_0.3_eV_of_the_valence_band_top_percent": {"In 5s": 54, "N 2p": 17, "S 3p": 12, "In 5p": 8, "P 3p": 2, "the rest": 6}, "shares_within_0.3_eV_of_the_conduction_band_bottom_percent": {"In 5s": 36, "In 5p": 20, "N 2p": 12, "S 3p": 12, "P 3p": 4, "the rest": 15}, "shares_of_the_highest_filled_state_percent": {"In 5s": 54, "N 2p": 19, "S 3p": 12, "In 5p": 8, "P 3p": 1, "the rest": 6}, "shares_of_the_lowest_empty_state_percent": {"In 5s": 49, "S 3p": 11, "N 2p": 9, "P 3p": 6, "In 5p": 4, "the rest": 21}}, "ground_state": {"method": "r²SCAN", "program": "our DFT code", "energy_above_hull_meV_per_atom": 79, "magnetic_order": "none"}, "notes_on_the_results": {"notes": ["What a shell has below the lowest energy that is counted, as in the 2s bands of N, O and F, is left out, so its count can be short. That limit may run through a band here, so the marks and centres of P 3p may depend on it.", "The remaining notes are on the crystal's structure and ground state.", "At its size, the gap in r²SCAN is typically 20 to 40% too narrow, by our tests, and can be under half the real one."]}, "run_times": {"this_property": ["Our DFT code, r²SCAN single point with density of states (23 atoms, 4×4×4 k-mesh, 9×9×9 k-mesh for the density of states): 76 s on 16 vCPUs (AMD EPYC)."]}}